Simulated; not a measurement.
{"guest": "F", "face": "Al₃Ti(110)", "about": "F on the face and between the atoms under it. That bears on whether it gathers at the face of a growing film of Al3Ti, or is buried in it. The face was cut from the crystal with a = 3.83, c = 8.61 Å, with Al outermost.", "coverage": "7 F atoms in the cell, or 10.0 on each nm²", "method": "Plane-wave PAW DFT in VASP 6.6.1, with its usual datasets at 450 eV. rev-vdW-DF2 made the structures, from the proposals of the learned potential PET-MAD. RPBE, BEEF-vdW and r²SCAN+rVV10 are single points on those, with all lengths scaled to each one's own lattice. The face is an ideal one, in a small cell with no other defect, and energies are electronic unless they say otherwise. The slab is Al42Ti12, 10.8 Å thick with its lowest 18 atoms held, in a cell of 0.70 nm² by 24.3 Å. Its k-mesh is 3×3 for structures and 4×4 shifted for energies, which are extrapolated from a Gaussian smearing of 0.2 eV, and have a dipole correction. The slab's runs have no spin, and each state was tested for a magnet from one start in rev-vdW-DF2. Against rev-vdW-DF2's, lengths are +1.0% in RPBE, +0.1% in BEEF-vdW, -0.4% in r²SCAN+rVV10. A depth is measured from the surface that a ball of radius 4 Å traces as it rolls over the film's nuclei. An atom is on the face where that is negative, shallow down to 2.15 Å, and deep from there to 4.3 Å.", "search": "PET-MAD relaxed 64 layers on the lone atom's sites, and DFT 3 of them.", "outcome": "No layer was found that both stays on the face as separate atoms and leaves the film's atoms on their sites, so no guest was taken under. In rev-vdW-DF2 the starts ended 3 with one of the film's atoms moved by over 1.5 Å. In the lowest, the guests' depths are -1.6, -1.6, -1.5, -1.5, -1.4, -1.4 and -1.1 Å, and a film atom has moved by 1.5 Å.", "run_times": ["rev-vdW-DF2 single points on a crystal at several volumes in VASP (4 atoms): 546 s on 16 vCPUs (AMD EPYC).", "RPBE single points on a crystal at several volumes in VASP (4 atoms): 60 s on 16 vCPUs (AMD EPYC).", "BEEF-vdW single points on a crystal at several volumes in VASP (4 atoms): 553 s on 16 vCPUs (AMD EPYC).", "r²SCAN+rVV10 single points on a crystal at several volumes in VASP (4 atoms): 242 s on 16 vCPUs (AMD EPYC).", "a search with the learned potential PET-MAD, 2 runs (54 to 61 atoms): 29 to 219 s each on 16 vCPUs (AMD EPYC).", "rev-vdW-DF2 relaxation of a slab in VASP, with the learned potential PET-MAD choosing the steps, 5 runs (54 to 61 atoms): 550 to 3,044 s each on 16 vCPUs (AMD EPYC).", "rev-vdW-DF2 single point on a slab in VASP, with Bader's charges by critic2 (54 atoms): 1,061 s on 16 vCPUs (AMD EPYC).", "RPBE, BEEF-vdW and r²SCAN+rVV10 single points on a slab in VASP (54 atoms): 2,364 s on 16 vCPUs (AMD EPYC).", "rev-vdW-DF2 test for spin in VASP (54 atoms): 953 s on 16 vCPUs (AMD EPYC).", "rev-vdW-DF2 relaxation of a molecule, and its single points in four functionals, in VASP, 2 runs (2 atoms): 132 to 278 s each on 16 vCPUs (AMD EPYC, Intel Xeon)."]}